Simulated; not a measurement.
{"property": "nucleation of a metal on a surface: a small cluster, flat against heaped", "metal": "W", "atoms": 5, "substrate": "bare Si(100), with buckled dimers (p(2×2))", "series": ["W clusters on bare Si(100), with buckled dimers (p(2×2)), by the number of atoms", "Clusters of 5 atoms on bare Si(100), with buckled dimers (p(2×2)), by the metal", "Clusters of 5 W atoms, by the substrate"], "slab": "The slab was cut from the bulk crystal, with 7 atomic layers and an H-capped back. The lowest 2 layers and their H are held. Its cell has 72 atoms. The p(2×2) buckling stands in for the real face's closely related c(4×2).", "method": "Plane-wave PAW DFT, with a dipole correction, a 2×2 k-mesh shifted off Γ and 0.03 eV of Gaussian smearing, from which the energies are extrapolated to none. r²SCAN+rVV10 (cutoff 510 eV) chose the structures. PBEsol (510 eV) and rev-vdW-DF2 (510 eV) relaxed those again wherever they give a value, with no wider search. All are on r²SCAN+rVV10's lattice. In the DFT code each final energy had a search for lower electronic states with collinear spins, which doesn't try every magnetic order. There is no spin–orbit, zero-point or thermal term, and no vibrations were calculated. The free atom is in each method's lowest state, which needn't be the real atom's.", "search": "The learned potentials PET-MAD-S v1.6.0 and PET-OMat-S v1.0.0 (with D3) and a third one relaxed 570 random, grown and altered starts, some of them as deep as the lone adatom, and any that split or came within 4.3 Å of its periodic image was dropped. r²SCAN+rVV10 at 450 eV on a 1×1 k-mesh shifted off Γ began to relax 41 of their low structures, and went on with 7, of which 3 had the full settings. A potential also chose some of the relaxations' steps, but every structure here ends on DFT's own forces (at most 0.06 eV/Å, or 0.08 in the other relaxed methods). The lone adatom was relaxed from a structure that another search had found.", "definitions": "A cluster is heaped if an atom sits on top of others, or stands over 1.2 Å above one and clearly further from the slab, so an upright one counts. Any other is called flat, and can be tilted, puckered or even three-dimensional. Either may be a saddle. One under which a bond of the slab has parted counts apart, as reacted. Reactions, alloying and defects weren't searched for. But for their difference, the energies are of the lower of flat and heaped, and a positive binding is a gain.", "known_errors": "This method missed our own marks against measurements. In r²SCAN+rVV10, dimers' binding on metals had a median error of 47% (0.09 eV; always guessing the measured median gives 34%), too strong in 6 of 14, with the right sign in 10 of 11 changes over 0.1 eV. Lone atoms' binding, nearly all on metals, had a median error of 26% (0.53 eV; always guessing the measured median gives 15%), too strong in 21 of 26, with the right sign in 48 of 62 changes over 0.1 eV. Whether the flat cluster of six is the lower gave the observed wetting in 50 of 59 pairs, and wrongly said 'wets' in 9 and 'does not wet' in 0, while guessing that metals alone are wetted gets 50. No nitride, silica or passivated face was among these. A search of twice the effort from another seed, on 25 random pairs of this sort, ended over 0.1 eV lower for 8 of 129 structures and as much higher for 1 (by at most 1.2 eV, or 11% of that one's binding against free atoms). It found 6 forms that the first hadn't, and missed 3. With a denser mesh (and a metal one layer thicker) or a wider sheet, the binding per atom of 12 clusters of four against free atoms moved by at most 0.09 eV (2%). Heaped less flat moved by at most 0.11 eV (10% of its mean size), but for one case whose new search missed the lowest heap, by 2.0 eV.", "doubts": ["Some of these results are doubtful; see the notes after them."], "note": "Its flat form's atoms differ in height by 1.8 Å, so that form isn't a level layer.", "energies_eV": {"heaped less flat, for the whole cluster (positive if flat is lower)": {"r²SCAN+rVV10": 0.42}, "binding per atom, against lone adatoms": {"r²SCAN+rVV10": 0.48, "PBEsol": 0.4}, "binding of the last atom, against a lone adatom": {"r²SCAN+rVV10": 0.24, "PBEsol": 0.14}, "energy per atom over the bulk metal": {"r²SCAN+rVV10": 2.02, "PBEsol": 1.84}, "binding per atom, against free atoms": {"r²SCAN+rVV10": 6.34, "PBEsol": 7.31}, "binding against two clusters, of 3 and 2 atoms": {"r²SCAN+rVV10": 1.29, "PBEsol": 1.64}}, "agreement_on_the_sign": {"binding per atom, against lone adatoms": "all 2 methods agree"}, "changes_of_form": ["In PBEsol the flat cluster became heaped.", "In rev-vdW-DF2 the flat cluster reacted with the surface."], "reacted_over_the_lowest_intact_in_r²SCAN+rVV10_eV": -1.4, "structures_in_r²SCAN+rVV10": {"surface_cell_ang": [[10.87, 0.0], [0.0, 10.87]], "flat": {"shape": "three-dimensional", "raised_atoms": 0, "distances_between_neighbours_ang": [2.49, 2.49, 2.62, 2.62, 2.62, 2.62, 2.82, 2.82], "each_atom's_nearest_in_the_slab_ang": ["Si 2.74, Si 2.74, Si 2.79, Si 2.79, Si 2.80, Si 2.80", "Si 2.49, Si 2.52, Si 2.69", "Si 2.49, Si 2.52, Si 2.69", "Si 2.49, Si 2.52, Si 2.69", "Si 2.49, Si 2.52, Si 2.69"], "heights_over_the_clean_slab's_highest_atom_but_H_ang": [-1.11, 0.71, 0.71, 0.71, 0.71], "largest_move_of_a_slab_atom_but_H_ang": 0.84, "bader_charge_e": 1.14, "atoms'_Hirshfeld_moments_muB": [0.0, 0.5, -0.5, -0.5, 0.5], "moment_of_the_cell_muB": 0.0, "highest_filled_and_lowest_empty_level_on_the_mesh_from_the_vacuum_eV": [-4.95, -4.53], "binding_within_the_cluster_lifted_off_and_frozen_eV": 16.41, "binding_of_that_frozen_cluster_to_the_slab_eV": 15.27, "distance_to_its_periodic_image_ang": 7.1, "atoms_from_its_middle_ang": ["W 0.00 0.00 -1.46", "W -1.87 -0.12 0.36", "W 1.87 0.12 0.37", "W 0.12 1.88 0.36", "W -0.12 -1.88 0.36"], "nearest_slab_atoms_ang": ["Si 2.10 -2.11 -0.73", "Si -2.11 2.11 -0.73", "Si -0.01 2.74 -2.00", "Si 2.74 -0.02 -1.99", "Si 0.01 -2.74 -2.00", "Si -2.74 0.01 -2.00", "Si -4.38 -0.78 -0.34", "Si -0.78 -4.38 -0.34", "Si 0.78 4.39 -0.34", "Si 4.39 0.77 -0.34", "Si 1.39 1.38 -3.38", "Si -1.38 -1.38 -3.38", "Si 0.00 0.00 -4.67"]}, "heaped": {"shape": "three-dimensional", "raised_atoms": 1, "distances_between_neighbours_ang": [2.43, 2.49, 2.5, 2.51, 2.58, 2.62, 2.72, 2.74, 3.1], "each_atom's_nearest_in_the_slab_ang": ["Si 2.48, Si 2.61, Si 2.62, Si 2.64, Si 2.73", "Si 2.72", "Si 2.47, Si 2.53, Si 2.67, Si 2.72", "Si 2.47, Si 2.57, Si 2.63", "Si 2.48, Si 2.61"], "heights_over_the_clean_slab's_highest_atom_but_H_ang": [-0.24, 1.32, -1.07, 0.56, 0.77], "largest_move_of_a_slab_atom_but_H_ang": 1.51, "bader_charge_e": 1.22, "atoms'_Hirshfeld_moments_muB": [0.0, 0.1, 0.0, 0.1, 0.1], "moment_of_the_cell_muB": 2.0, "highest_filled_and_lowest_empty_level_on_the_mesh_from_the_vacuum_eV": [-4.46, -4.13], "binding_within_the_cluster_lifted_off_and_frozen_eV": 17.01, "binding_of_that_frozen_cluster_to_the_slab_eV": 14.25, "distance_to_its_periodic_image_ang": 6.9, "atoms_from_its_middle_ang": ["W 2.00 0.36 -0.51", "W 0.39 -0.77 1.05", "W -0.28 -0.92 -1.34", "W -2.06 -0.24 0.29", "W -0.04 1.56 0.51"], "nearest_slab_atoms_ang": ["Si -1.69 1.07 -1.77", "Si 0.53 2.11 -1.84", "Si 3.26 -1.10 -2.06", "Si -1.21 -2.33 -3.23", "Si -2.87 -1.12 -1.99", "Si 1.15 3.79 -0.13", "Si 4.59 0.12 -0.48", "Si 1.77 0.44 -3.12", "Si -4.38 -1.41 -0.14", "Si 2.03 -2.37 -0.42", "Si 0.32 -3.55 -1.69", "Si -3.09 2.32 -0.38", "Si 0.27 -0.87 -4.44"]}, "reacted": {"shape": "planar", "distances_between_neighbours_ang": [2.6, 2.65, 2.86, 3.0], "each_atom's_nearest_in_the_slab_ang": ["Si 2.51, Si 2.52, Si 2.56, Si 2.57, Si 2.64, Si 2.70", "Si 2.43, Si 2.48, Si 2.49, Si 2.50, Si 2.60", "Si 2.47, Si 2.47, Si 2.51, Si 2.52, Si 2.53, Si 2.55", "Si 2.41, Si 2.42, Si 2.43, Si 2.48", "Si 2.38, Si 2.46, Si 2.47, Si 2.49, Si 2.54, Si 2.63"], "heights_over_the_clean_slab's_highest_atom_but_H_ang": [-1.43, -0.38, -0.41, 0.28, -0.23], "slab_bonds_parted": {"Si–Si": 10}, "largest_move_of_a_slab_atom_but_H_ang": 1.89, "atoms'_Hirshfeld_moments_muB": [0.0, 0.0, 0.0, 0.0, 0.0], "moment_of_the_cell_muB": 0.0, "highest_filled_and_lowest_empty_level_on_the_mesh_from_the_vacuum_eV": [-5.06, -4.78], "distance_to_its_periodic_image_ang": 5.8, "atoms_from_its_middle_ang": ["W 3.21 3.84 -0.99", "W 1.70 2.00 0.05", "W -0.40 0.06 0.02", "W -0.97 -2.81 0.71", "W -3.55 -3.09 0.20"], "nearest_slab_atoms_ang": ["Si -3.89 -5.45 0.30", "Si 0.75 -4.49 0.86", "Si 0.75 -2.03 -0.80", "Si -1.75 -4.15 -1.15", "Si -0.66 2.50 0.34", "Si -4.20 -1.17 -1.19", "Si -2.51 -0.87 0.88", "Si -5.89 -3.83 0.47", "Si 2.09 -0.45 0.26", "Si 2.02 2.07 -2.41", "Si 3.64 0.94 -1.13", "Si 4.48 2.36 0.59", "Si -0.68 -0.35 -2.44", "Si 4.81 5.09 -2.49", "Si -2.53 0.58 -1.24", "Si 3.09 5.62 0.85", "Si 0.68 4.34 -0.45", "Si -3.40 -3.06 -2.43", "Si 3.40 6.52 -1.30", "Si 5.93 3.65 -0.84", "Si 3.30 3.68 -3.73"]}}, "lone_adatom": {"binding_against_the_free_atom_eV": {"r²SCAN+rVV10": 5.86, "PBEsol": 6.91}, "in_r²SCAN+rVV10": {"each_atom's_nearest_in_the_slab_ang": ["Si 2.35, Si 2.35, Si 2.42, Si 2.42, Si 2.46, Si 2.46"], "heights_over_the_clean_slab's_highest_atom_but_H_ang": [-0.3], "largest_move_of_a_slab_atom_but_H_ang": 0.56, "bader_charge_e": 0.0, "atoms'_Hirshfeld_moments_muB": [0.0], "moment_of_the_cell_muB": 0.0, "highest_filled_and_lowest_empty_level_on_the_mesh_from_the_vacuum_eV": [-4.94, -4.49]}}, "free_atom's_unpaired_electrons": {"r²SCAN+rVV10": 6.0, "PBEsol": 6.0, "rev-vdW-DF2": 6.0, "HSE06+D3(BJ)": 6.0}, "bulk_metal_cohesive_energy_eV": {"r²SCAN+rVV10": 8.35, "PBEsol": 9.14, "rev-vdW-DF2": 8.73}, "clean_slab_in_r²SCAN+rVV10": {"band_edges_from_the_vacuum_on_a_2x2_mesh_through_Gamma_eV": [-5.36, -4.98]}, "other_runs": "Those of the lone adatom, the clean slab and the other references are in this pair's record of two atoms, and each smaller cluster's in its own.", "notes_on_the_results": {"doubts": ["An atom of the flat cluster of 4 lies 1.0 Å below the slab's highest atom but H, and so in the surface or a hollow of it.", "An atom of the heaped cluster of 4 lies 1.4 Å below the slab's highest atom but H, and so in the surface or a hollow of it.", "An atom of the flat cluster lies 1.1 Å below the slab's highest atom but H, and so in the surface or a hollow of it.", "An atom of the heaped cluster lies 1.1 Å below the slab's highest atom but H, and so in the surface or a hollow of it.", "The lone adatom is only metastable. A separate search found one that stretches or opens a bond of the surface, and is more strongly bound by 1.58 eV in r²SCAN+rVV10 (21% of its binding).", "With 5 W a learned potential gave a lower structure that came too near its periodic image, such as an endless chain, so a larger cell may hold a lower and longer shape.", "With 2, 3, 4 and 5 W a reacted structure lies lower in r²SCAN+rVV10, so the intact ones that the energies use are only metastable.", "The program questioned the state or energy of the lone adatom in HSE06+D3(BJ) (dispersion_reference_change) and the clean slab in HSE06+D3(BJ) (dispersion_reference_change)."]}, "run_times": ["relaxations with a learned potential, and not DFT, 5 runs (77 atoms): 1 to 15 s each on one shared H100.", "search for a cluster's structures on the learned potential PET-MAD-S v1.6.0 (77 atoms): 479 s on 8 vCPUs (AMD EPYC).", "search for a cluster's structures on the learned potential PET-OMat-S v1.0.0 (77 atoms): 616 s on 8 vCPUs (AMD EPYC).", "r²SCAN+rVV10 points of a first look at a cluster, in the DFT code, 13 runs (77 atoms): 171 to 448 s each on 8 vCPUs (AMD EPYC).", "r²SCAN+rVV10 points of a first look at a cluster (first steps chosen on PET-MAD-S v1.6.0, corrected to them), in the DFT code, 11 runs (77 atoms): 143 to 537 s each on 8 vCPUs (AMD EPYC, Intel Xeon).", "r²SCAN+rVV10 points of a first look at a cluster (first steps chosen on PET-OMat-S v1.0.0, corrected to them), in the DFT code, 9 runs (77 atoms): 157 to 269 s each on 8 vCPUs (AMD EPYC, Intel Xeon).", "r²SCAN+rVV10 points that relax a cluster, in the DFT code, 2 runs (77 atoms): 42 to 130 s each on 8 vCPUs (AMD EPYC).", "r²SCAN+rVV10 points that relax a cluster (first steps chosen on PET-OMat-S v1.0.0, corrected to them), in the DFT code, 2 runs (77 atoms): 111 to 339 s each on 8 vCPUs (AMD EPYC).", "r²SCAN+rVV10 points that relax a cluster (first steps chosen on PET-MAD-S v1.6.0, corrected to them), in the DFT code, 3 runs (77 atoms): 172 to 520 s each on 8 vCPUs (AMD EPYC).", "r²SCAN+rVV10 points that relax a cluster, with the search for lower states (first steps chosen on PET-MAD-S v1.6.0, corrected to them), in the DFT code (77 atoms): 860 s on 16 vCPUs (AMD EPYC).", "r²SCAN+rVV10 points that relax a cluster, with the search for lower states (first steps chosen on PET-OMat-S v1.0.0, corrected to them), in the DFT code (77 atoms): 395 s on 16 vCPUs (AMD EPYC).", "r²SCAN+rVV10 points that relax a cluster, with the search for lower states, in the DFT code (77 atoms): 370 s on 16 vCPUs (AMD EPYC).", "search for a cluster's structures at the lone adatom's depth, on the learned potential PET-MAD-S v1.6.0, 2 runs (77 atoms): 102 to 146 s each on 16 vCPUs (AMD EPYC, Intel Xeon).", "search for a cluster's structures at the lone adatom's depth, on the learned potential PET-OMat-S v1.0.0, 2 runs (77 atoms): 73 to 99 s each on 16 vCPUs (Intel Xeon).", "r²SCAN+rVV10 points of a first look at a cluster (first steps chosen on PET-MAD-S v1.6.0, corrected to them), in the DFT code, 4 runs (77 atoms): 21 to 26 s each on one H100.", "r²SCAN+rVV10 points of a first look at a cluster (first steps chosen on PET-OMat-S v1.0.0, corrected to them), in the DFT code, 4 runs (77 atoms): 20 to 25 s each on one H100.", "PBEsol points that relax a cluster, with the search for lower states (first steps chosen on PET-MAD-S v1.6.0, corrected to them), in the DFT code (77 atoms): 716 s on 16 vCPUs (AMD EPYC).", "rev-vdW-DF2 points that relax a cluster, with the search for lower states (first steps chosen on PET-MAD-S v1.6.0, corrected to them), in the DFT code (77 atoms): 284 s on 16 vCPUs (AMD EPYC).", "r²SCAN+rVV10 single points of a cluster lifted off its slab, with the search for lower states, in the DFT code, 2 runs (5 atoms): 391 to 721 s each on 8 vCPUs (AMD EPYC).", "PBEsol points that relax a cluster, with the search for lower states (first steps chosen on PET-OMat-S v1.0.0, corrected to them), in the DFT code (77 atoms): 247 s on 16 vCPUs (AMD EPYC).", "rev-vdW-DF2 points that relax a cluster, with the search for lower states (first steps chosen on PET-OMat-S v1.0.0, corrected to them), in the DFT code (77 atoms): 287 s on 16 vCPUs (AMD EPYC)."]}